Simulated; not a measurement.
{"formula": "Sr4PdTi3O12", "space_group": "P-1", "property": "orbital make-up of the electronic states", "method": {"name": "r²SCAN, with Löwdin's projections of the states", "program": "our DFT code", "known_error": "In our tests on 61 crystals, our DFT code and VASP agreed within 0.05 eV on a centre and 1 point on a share nine times in ten, but another choice of orbitals often changes a share by 10 to 60% of itself, and typically moves a centre by 0.1 eV, or by 0.3 for an early metal's d and 0.7 for a metal's p."}, "notes": ["Our DFT code projects the states on free atoms' orbitals, made orthogonal by Löwdin's method, and our own script averages over energy, so counts and shares are approximate.", "A shell's centre is the mean energy of the middle 80% of its filled states, over all its element's atoms, and its marks are the means around their 10% and 90% points. Its count includes its share of the bonds, so a formally empty shell has one too.", "What a shell has below the lowest energy that is counted, as in the 2s bands of N, O and F, is left out, so its count can be short.", "Energies are from the valence-band top, and states are counted down to −12 eV. A shell may have gaps between its marks, so its centre is a mean and needn't be a level. Weight in a distant band can pull a mark far out, and the centre too.", "The shares of the highest filled and the lowest empty state are means over any states that are degenerate with them. Those within 0.3 eV can differ, since a flatter band nearby can outweigh that state.", "The rest of the states lies in shells that aren't named, such as most elements' outer s, or in no orbital, as between the atoms. Most metals' empty p shells aren't projected on, so their neighbours' counts and shares take in part of that weight.", "The empty d shell of Sr is projected on for the shares, and not for the counts.", "The d shell of Sr is wide enough to take in part of the neighbours' states, so its weight in the filled states can be too high.", "The remaining notes are on the crystal's structure and ground state.", "In our tests on compounds of Rh, Ir, Pd, Pt or Au with oxygen or a halogen, the gap in r²SCAN was typically 30 to 50% narrower than HSE06's, which may itself be too wide."], "values": {"filled_shells": {"Pd 4d": {"electrons_per_atom": 7.8, "centre_eV": -4.01, "lower_mark_eV": -5.9, "upper_mark_eV": -0.4}, "Ti 3d": {"electrons_per_atom": 2.0, "centre_eV": -3.29, "lower_mark_eV": -4.6, "upper_mark_eV": -1.6}, "O 2p": {"electrons_per_atom": 5.0, "centre_eV": -2.27, "lower_mark_eV": -4.5, "upper_mark_eV": -0.5}}, "shares_within_0.3_eV_of_the_valence_band_top_percent": {"O 2p": 81, "Pd 4d": 14, "Sr 4d": 2, "Ti 3d": 1, "the rest": 2}, "shares_within_0.3_eV_of_the_conduction_band_bottom_percent": {"Pd 4d": 40, "Ti 3d": 24, "O 2p": 24, "Sr 4d": 1, "the rest": 11}, "shares_of_the_highest_filled_state_percent": {"O 2p": 64, "Pd 4d": 30, "Sr 4d": 2, "Ti 3d": 1, "the rest": 3}, "shares_of_the_lowest_empty_state_percent": {"Pd 4d": 42, "Ti 3d": 28, "O 2p": 18, "Sr 4d": 1, "the rest": 12}}, "structure": {"cell": {"a": 5.515, "b": 5.515, "c": 7.85, "alpha": 90, "beta": 90.06, "gamma": 90}, "sites": [["Sr", "2i", 0.0004, 0.4999, 0.7481], ["Sr", "2i", 0.4995, 0.9997, 0.2519], ["Pd", "1a", 0, 0, 0], ["Ti", "1b", 0, 0, 0.5], ["Ti", "1e", 0.5, 0.5, 0], ["Ti", "1h", 0.5, 0.5, 0.5], ["O", "2i", -0.0001, 0.9955, 0.2528], ["O", "2i", 0.2205, 0.2853, 0.002], ["O", "2i", 0.2339, 0.7337, 0.5018], ["O", "2i", 0.2663, 0.2339, 0.4982], ["O", "2i", 0.2853, 0.7795, 0.9979], ["O", "2i", 0.5, 0.4963, 0.7497]], "relaxed_in": "r²SCAN", "starting_structure": "a guess, made by putting other elements into another crystal's structure, and relaxing or resizing it with learned potentials"}, "ground_state": {"method": "r²SCAN", "program": "our DFT code", "energy_above_hull_meV_per_atom": 0, "magnetic_order": "none"}, "notes_on_the_results": {"notes": ["The remaining notes are on the crystal's structure and ground state.", "The crystal's structure is within 0.1 Å of space group P4/m."]}, "run_times": {"this_property": ["Our DFT code, r²SCAN single point with density of states, 2 runs (20 atoms, 100 k-points, 700-point k-mesh for the density of states): 57 to 63 s each on 16 vCPUs (AMD EPYC).", "Of these, the runs added for the analysis of the shells (methods run: r²SCAN) used 15 vCPU-minutes.", "Of these, the runs added for the analysis of the band edges (methods run: r²SCAN) used 17 vCPU-minutes.", "A calculation may also rest on runs that weren't added for it."]}}